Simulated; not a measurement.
{"property": "ideal tensile strength", "host": "MgAl2O4", "host_structure": "spinel", "load": "tension along [1 0 0]", "series": ["Ideal strengths of spinel MgAl2O4", "The ideal strength of spinel crystals in tension along [1 0 0]"], "definition": "The crystal is stretched along [1 0 0], which is z, with its atoms and the other five stresses relaxed. The x axis is along [0 1 0]. The ideal strength is the first peak of the true stress against the engineering strain, along a path that keeps the cell's periodicity and the symmetry that the load leaves. It is an upper bound for a crystal with no defects, and real ones usually fail far below it.", "method": "r²SCAN, PBEsol and RPBE each relaxed the crystal and followed its own path, in VASP 6.6.1 (a patched build), in a cell of 14 atoms with 128 k-points and Gaussian smearing of 0.07 eV. All values are from plane waves to 600 eV and the PAW datasets Mg, Al and O_GW_new. Stresses were corrected for the basis's Pulay stress. An optimiser of ours relaxed whatever the load's symmetry leaves free, until what was left should change the stress by about 1% or 0.02 GPa, though a point, even the peak, can be some 6% high where the crystal is about to give way. The highest point was then nudged, within that symmetry, and relaxed again more tightly. A fall of under 2% or 0.03 GPa isn't counted as a peak. The peak is the highest calculated point, so its strain can be off by half a step, and its stress can be about 2% low. HSE06 is a single point at r²SCAN's peak, on 27 k-points. Its stress is the slope of its energy along that path, with r²SCAN's change to the finer mesh added, so it only estimates its own peak. The runs had no spin. r²SCAN's path was tested near its highest stress, and further back if it was unstable there. The test took the phonons by finite displacements (Phonopy), at the 2 wavevectors of a supercell of 28 atoms with 32 k-points, and long waves in every direction from the elastic constants under that stress. It misses instabilities at other wavevectors, and any that has healed by that strain. Wavevectors are in the conventional cell's reciprocal vectors. A long wave's stiffness isn't given where a phonon at Γ is imaginary. Gaps are those on the k-mesh. There is no spin–orbit coupling, zero-point motion or temperature.", "known_errors": "On the cases calculated so far, the main method missed its check against published measurements, most of them taken from abstracts or at second hand: the limit in tension should be at least the strength of the best whiskers, nanowires and sheets, and was 2.4 times that at the median of 31 axes. But it was over 10% below in 5, mostly fcc metals along [1 1 0], whose measurements are themselves doubtful. Over all, the order was right in 84% of the pairs whose measurements differ by over 30%. In a sample of cases, a finer k-mesh with less smearing moved most peaks by under 1%, but several metals' by up to 7%. Where a curve pauses, the mesh can also decide whether that pause counts as the first peak, and so change the value severalfold. Single points in a second code, our DFT code, on the same structures gave most peak stresses within 2%, and all over 1 GPa within 6%. Where PBEsol's peak was estimated in the same way as HSE06's, as a test, it missed that functional's own by 1% at the median, but by over 10% in a few cases.", "peak_stress_GPa": {"r2SCAN": 26.1, "PBEsol": 24.9, "RPBE": 19.4, "HSE06": 25.1}, "agreement": "The methods span 6.7 GPa, or 28% of their mean size.", "strain_at_the_peak_percent": {"r2SCAN": 22.5, "PBEsol": 22.5, "RPBE": 20.0}, "how_the_path_ends": {"r2SCAN, PBEsol and RPBE": "The stress passes through a smooth peak."}, "earlier_instability": "In r²SCAN the path becomes unstable at about 15.1% strain and 23.5 GPa, which is 90% of its highest stress, by a soft phonon at q = (1, 0, 0). Beyond that the crystal would leave this path. It may fail there, or turn into a less symmetric form that carries more, which wasn't followed.", "peak_stress_over_modulus_under_this_load_r2SCAN": 0.153, "unstrained_crystal": {"space_group": "Fd-3m (227)", "conventional_cell_to_which_the_indices_refer": {"r2SCAN": {"a_ang": 8.077}, "PBEsol": {"a_ang": 8.107}, "RPBE": {"a_ang": 8.226}}, "modulus_under_this_load_from_the_elastic_constants_r2SCAN_GPa": 171, "the_same_from_a_parabola_through_the_path's_first_three_points_r2SCAN_GPa": 173, "structure_r2SCAN": {"cell_ang": [[4.039, 4.039, 0.0], [0.0, 4.039, 4.039], [4.039, 0.0, 4.039]], "atoms_ang": ["Mg 0.000 0.000 0.000", "Mg 2.019 2.019 2.019", "Al 5.048 5.048 5.048", "Al 3.029 5.048 3.029", "Al 5.048 3.029 3.029", "Al 3.029 3.029 5.048", "O 3.138 3.138 3.138", "O 4.939 3.138 4.939", "O 3.138 4.939 4.939", "O 4.939 4.939 3.138", "O 5.158 6.958 5.158", "O 6.958 6.958 6.958", "O 6.958 5.158 5.158", "O 5.158 5.158 6.958"]}}, "path_r2SCAN": {"columns": ["strain_percent", "stress_GPa", "energy_meV_per_atom", "volume_change_percent", "strain_along_x_percent", "strain_along_y_percent", "the_Al–O_bond_that_stretches_most_ang", "gap_eV"], "rows": ["0.0 | -0.01 | 0.0 | 0.0 | 0.0 | 0.0 | 1.916 | 6.23", "1.0 | 1.74 | 0.5 | 0.3 | -0.4 | -0.4 | 1.926 | 6.2", "2.5 | 4.46 | 3.2 | 0.7 | -0.9 | -0.9 | 1.942 | 6.14", "5.0 | 9.07 | 12.9 | 1.6 | -1.7 | -1.7 | 1.972 | 6.04", "7.5 | 13.6 | 28.8 | 2.5 | -2.4 | -2.4 | 2.007 | 5.9", "10.0 | 17.5 | 50.5 | 3.5 | -3.0 | -3.0 | 2.047 | 5.76", "12.5 | 20.9 | 76.9 | 4.6 | -3.6 | -3.6 | 2.092 | 5.62", "15.0 | 23.4 | 107.1 | 5.9 | -4.0 | -4.0 | 2.143 | 5.47", "17.5 | 25.1 | 139.7 | 7.3 | -4.4 | -4.4 | 2.198 | 5.31", "20.0 | 25.9 | 173.9 | 8.9 | -4.7 | -4.7 | 2.257 | 5.14", "22.5 | 26.1 | 208.5 | 10.5 | -5.0 | -5.0 | 2.32 | 4.94", "25.0 | 25.8 | 242.8 | 12.4 | -5.2 | -5.2 | 2.387 | 4.75", "27.5 | 25.1 | 276.4 | 14.2 | -5.4 | -5.4 | 2.456 | 4.54"]}, "tests_of_stability_r2SCAN": {"columns": ["strain_percent", "lowest_phonon", "stiffness_of_the_softest_long_wave_GPa"], "rows": ["12.5 | 4.84 THz at q = (1, 0, 0) | 29.4", "15.0 | 1.05 THz at q = (1, 0, 0) | 25.0", "17.5 | 4.17i THz at q = (1, 0, 0) | –", "20.0 | 5.55i THz at q = (1, 0, 0) | –"]}, "path_PBEsol_strain_percent_and_stress_GPa": "0.0 0.0; 1.0 1.59; 2.5 4.06; 5.0 8.29; 7.5 12.5; 10.0 16.2; 12.5 19.4; 15.0 21.9; 17.5 23.6; 20.0 24.6; 22.5 24.9; 25.0 24.7; 27.5 24.1", "path_RPBE_strain_percent_and_stress_GPa": "0.0 0.01; 1.0 1.49; 2.5 3.77; 5.0 7.49; 7.5 11.0; 10.0 14.0; 12.5 16.4; 15.0 18.0; 17.5 19.0; 20.0 19.4; 22.5 19.3; 25.0 18.9", "at_the_highest_stress_r2SCAN": {"space_group": "I4_1/amd (141)", "stresses_xx_yy_zz_yz_xz_xy_GPa_tension_positive": [0.04, 0.04, 26.1, 0.0, 0.0, 0.0], "bonds_in_the_cell_with_their_lengths_unstrained_and_here_ang": ["8 Al–O: 1.92 to 2.32", "8 Mg–O: 1.94 to 2.02", "16 Al–O: 1.92 to 1.85"], "structure": {"cell_ang": [[3.836, 3.836, 0.0], [0.0, 3.836, 4.947], [3.836, 0.0, 4.947]], "atoms_ang": ["Mg 0.000 0.000 0.000", "Mg 1.918 1.918 2.474", "Al 4.795 4.795 6.184", "Al 2.877 4.795 3.710", "Al 4.795 2.877 3.710", "Al 2.877 2.877 6.184", "O 2.954 2.954 3.866", "O 4.718 2.954 6.028", "O 2.954 4.718 6.028", "O 4.718 4.718 3.866", "O 4.872 6.636 6.340", "O 6.636 6.636 8.502", "O 6.636 4.872 6.340", "O 4.872 4.872 8.502"]}}, "gaps_there_on_HSE06's_mesh_eV": {"HSE06": 5.9, "r2SCAN": 4.95}, "run_times": ["r²SCAN relaxation of the crystal, in VASP (14 atoms): 159 s on 32 vCPUs (AMD EPYC).", "r²SCAN relaxations along the path, in VASP (14 atoms): 1,228 s on 32 vCPUs (AMD EPYC).", "HSE06 single point at the peak, in VASP (14 atoms): 232 s on 32 vCPUs (AMD EPYC).", "r²SCAN single point at the peak, in VASP (14 atoms): 23 s on 32 vCPUs (AMD EPYC).", "r²SCAN phonons and stiffness of the unstrained crystal, in VASP (14 atoms): 521 s on 32 vCPUs (AMD EPYC).", "r²SCAN phonons and stiffness of the strained crystal, in VASP, 4 runs (28 atoms): 574 to 1,031 s each on 32 vCPUs (AMD EPYC, Intel Xeon).", "PBEsol relaxation of the crystal, in VASP (14 atoms): 25 s on 32 vCPUs (AMD EPYC).", "PBEsol relaxations along the path, in VASP (14 atoms): 308 s on 32 vCPUs (AMD EPYC).", "RPBE relaxation of the crystal, in VASP (14 atoms): 29 s on 32 vCPUs (Intel Xeon).", "RPBE relaxations along the path, in VASP (14 atoms): 336 s on 32 vCPUs (AMD EPYC)."]}